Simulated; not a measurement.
{"series": "Adsorption of SiH2Cl2 on rutile TiO₂(110)", "what_changes": "how the surface is ended", "about": "These values are gathered from the members' own records, and the series may have further members that aren't given here. A pair of members is compared in the methods that have both. The methods disagree on it if two put it in opposite orders, each by more than any stated margin, and it's otherwise too close to tell if one is within that margin. Signs are counted likewise. A percentage is null where the mean size is within the margin. Agreement between methods doesn't show that they're right.", "quantities": [{"quantity": "adsorption energy, in eV", "methods_and_checks": ["Plane-wave PAW DFT, with one adsorbate in a periodic slab's cell. A learned potential proposed the poses, r²SCAN+rVV10 relaxed the best, and the other functionals took its lowest structure, which they relaxed again on metals and left as it was elsewhere, so another form may be lower in them. Each value is for the lowest structure found in which the adsorbate stays whole, counted from the clean slab and the free adsorbate, and is negative for binding. A member that reacted in every start, or in effect in its lowest structure, is missing. Reactions weren't searched for and no barrier was calculated, so a member with no remark on a lower product may be only metastable too. Members can also differ in their cell, as each one's coverage shows, and unlike surfaces in their slab's thickness and in how fully they're ended."], "members": [{"member": "bare rutile TiO₂(110)", "note": "0.9 per nm²; Cl bonded to the surface's Ti at 2.89 Å; the search also met a lower product of a reaction, at -1.82 eV in r²SCAN+rVV10; that product may have a partly filled band, so its energy may depend more than usual on the coverage; its class is unchecked against measurements; its own record has a doubt", "r²SCAN+rVV10": -0.83, "rev-vdW-DF2": -0.69, "RPBE-D3": -0.65, "HSE06-D3": -0.99, "ωB97M-V": -0.9}, {"member": "chlorinated rutile TiO₂(110), with 2.6 terminal Cl and 2.6 bridging Cl per nm²", "note": "0.9 per nm²; Cl bonded to the surface's Ti at 2.90 Å; the search also met a lower product of a reaction, at -0.81 eV in r²SCAN+rVV10; its class is unchecked against measurements", "r²SCAN+rVV10": -0.72, "rev-vdW-DF2": -0.59, "RPBE-D3": -0.56, "HSE06-D3": -0.89, "ωB97M-V": -0.82}, {"member": "fluorinated rutile TiO₂(110), with 5.2 terminal F and 5.2 bridging F per nm²", "note": "0.9 per nm²; no bond to the surface; counted from a metastable form of the clean slab; the search also met a lower product of a reaction, at -1.88 eV in r²SCAN+rVV10; that product may have a partly filled band, so its energy may depend more than usual on the coverage; its class is unchecked against measurements; its own record has a doubt", "r²SCAN+rVV10": -0.34, "rev-vdW-DF2": -0.28, "RPBE-D3": -0.34, "HSE06-D3": -0.47, "ωB97M-V": -0.36}], "agreement": {"margin": 0.05, "all methods": {"on_each_member's_sign": {"agree": 3, "disagree": 0}, "on_each_pair's_order": {"agree": 3, "disagree": 0}}, "rev-vdW-DF2 against r²SCAN+rVV10": {"on_each_member's_sign": {"agree": 3, "disagree": 0}, "on_each_pair's_order": {"agree": 3, "disagree": 0}, "mean_difference": 0.11, "mean_absolute_difference_as_percent_of_the_mean_size": 17.5, "mean_absolute_difference_in_changes_between_members_as_percent_of_their_mean_size": 16.3}, "RPBE-D3 against r²SCAN+rVV10": {"on_each_member's_sign": {"agree": 3, "disagree": 0}, "on_each_pair's_order": {"agree": 3, "disagree": 0}, "mean_difference": 0.113, "mean_absolute_difference_as_percent_of_the_mean_size": 18.0, "mean_absolute_difference_in_changes_between_members_as_percent_of_their_mean_size": 36.7}, "HSE06-D3 against r²SCAN+rVV10": {"on_each_member's_sign": {"agree": 3, "disagree": 0}, "on_each_pair's_order": {"agree": 3, "disagree": 0}, "mean_difference": -0.153, "mean_absolute_difference_as_percent_of_the_mean_size": 24.3, "mean_absolute_difference_in_changes_between_members_as_percent_of_their_mean_size": 8.2}, "ωB97M-V against r²SCAN+rVV10": {"on_each_member's_sign": {"agree": 3, "disagree": 0}, "on_each_pair's_order": {"agree": 3, "disagree": 0}, "mean_difference": -0.0633, "mean_absolute_difference_as_percent_of_the_mean_size": 10.1, "mean_absolute_difference_in_changes_between_members_as_percent_of_their_mean_size": 16.3}}}]}